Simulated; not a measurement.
{"series": "Adsorption of CO2 on bixbyite Y₂O₃(111)", "what_changes": "how the surface is ended", "about": "These values are gathered from the members' own records, and the series may have further members that aren't given here. A pair of members is compared in the methods that have both. The methods disagree on it if two put it in opposite orders, each by more than any stated margin, and it's otherwise too close to tell if one is within that margin. Signs are counted likewise. A percentage is null where the mean size is within the margin. Agreement between methods doesn't show that they're right.", "quantities": [{"quantity": "adsorption energy, in eV", "methods_and_checks": ["Plane-wave PAW DFT, with one adsorbate in a periodic slab's cell. A learned potential proposed the poses, r²SCAN+rVV10 relaxed the best, and the other functionals took its lowest structure, which they relaxed again on metals and left as it was elsewhere, so another form may be lower in them. Each value is for the lowest structure found in which the adsorbate stays whole, counted from the clean slab and the free adsorbate, and is negative for binding. A member that reacted in every start, or in effect in its lowest structure, is missing. Reactions weren't searched for and no barrier was calculated, so a member with no remark on a lower product may be only metastable too. Members can also differ in their cell, as each one's coverage shows, and unlike surfaces in their slab's thickness and in how fully they're ended."], "members": [{"member": "bare bixbyite Y₂O₃(111)", "note": "0.5 per nm²; O bonded to the surface's Y at 2.36 Å", "r²SCAN+rVV10": -1.71, "rev-vdW-DF2": -1.44, "RPBE-D3": -1.06, "HSE06-D3": -1.8, "ωB97M-V": -1.75}, {"member": "fluorinated bixbyite Y₂O₃(111), with 3.1 bridging F per nm²", "note": "0.5 per nm²; O bonded to the surface's Y at 2.41 Å; its class is unchecked against measurements", "r²SCAN+rVV10": -1.35, "rev-vdW-DF2": -1.04, "RPBE-D3": -0.55, "HSE06-D3": -1.37, "ωB97M-V": -1.34}, {"member": "hydroxylated bixbyite Y₂O₃(111), with 3.1 bridging OH per nm²", "note": "0.5 per nm²; O bonded to the surface's Y at 2.37 Å; its class is unchecked against measurements", "r²SCAN+rVV10": -1.78, "rev-vdW-DF2": -1.47, "RPBE-D3": -1.02, "HSE06-D3": -1.82, "ωB97M-V": -1.79}], "agreement": {"margin": 0.05, "all methods": {"on_each_member's_sign": {"agree": 3, "disagree": 0}, "on_each_pair's_order": {"agree": 2, "disagree": 0, "too_close_to_tell": 1}}, "rev-vdW-DF2 against r²SCAN+rVV10": {"on_each_member's_sign": {"agree": 3, "disagree": 0}, "on_each_pair's_order": {"agree": 2, "disagree": 0, "too_close_to_tell": 1}, "mean_difference": 0.297, "mean_absolute_difference_as_percent_of_the_mean_size": 18.4, "mean_absolute_difference_in_changes_between_members_as_percent_of_their_mean_size": 9.3}, "RPBE-D3 against r²SCAN+rVV10": {"on_each_member's_sign": {"agree": 3, "disagree": 0}, "on_each_pair's_order": {"agree": 2, "disagree": 0, "too_close_to_tell": 1}, "mean_difference": 0.737, "mean_absolute_difference_as_percent_of_the_mean_size": 45.7, "mean_absolute_difference_in_changes_between_members_as_percent_of_their_mean_size": 34.9}, "HSE06-D3 against r²SCAN+rVV10": {"on_each_member's_sign": {"agree": 3, "disagree": 0}, "on_each_pair's_order": {"agree": 2, "disagree": 0, "too_close_to_tell": 1}, "mean_difference": -0.05, "mean_absolute_difference_as_percent_of_the_mean_size": 3.1, "mean_absolute_difference_in_changes_between_members_as_percent_of_their_mean_size": 16.3}, "ωB97M-V against r²SCAN+rVV10": {"on_each_member's_sign": {"agree": 3, "disagree": 0}, "on_each_pair's_order": {"agree": 2, "disagree": 0, "too_close_to_tell": 1}, "mean_difference": -0.0133, "mean_absolute_difference_as_percent_of_the_mean_size": 1.2, "mean_absolute_difference_in_changes_between_members_as_percent_of_their_mean_size": 11.6}}}]}